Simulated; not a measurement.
{"formula": "La2Ge5", "space_group": "Cmmm", "property": "plasma frequency and Fermi velocity", "method": {"name": "r²SCAN", "program": "The DFT code and BoltzTraP2 26.3.1", "known_error": "In our tests on 28 metals, its plasma frequencies missed the measured ones by 13% in the median and were mostly too high, most of all in the magnets Fe and FeSn, at 1.7 and 2.6 times the measured."}, "notes": ["BoltzTraP2 interpolated the bands from 2530 irreducible k-points. The sums over the Fermi surface are at 300 K, without spin–orbit coupling. The plasma frequency is Drude's, unscreened. All electrons are taken to have one mean free path λ, which isn't calculated. Correlations that make electrons heavier are left out."], "values": {"plasma_frequency_eV": 3.42, "rms_fermi_velocity_1e5_m_per_s": 6.01, "resistivity_times_mean_free_path_1e-16_ohm_m2": 28.4, "lowest_plasma_frequency_eV": 0.98, "highest_plasma_frequency_eV": 4.35, "resistivity_times_mean_free_path_along_best_axis_1e-16_ohm_m2": 18.6, "resistivity_times_mean_free_path_along_worst_axis_1e-16_ohm_m2": 221}, "structure": {"cell": {"a": 4.065, "b": 38.289, "c": 4.261}, "sites": [["La", "4i", 0, 0.2987, 0], ["La", "4i", 0, 0.4376, 0], ["Ge", "2a", 0, 0, 0], ["Ge", "2c", 0.5, 0, 0.5], ["Ge", "4i", 0, 0.1357, 0], ["Ge", "4j", 0, 0.0942, 0.5], ["Ge", "4j", 0, 0.2302, 0.5], ["Ge", "4j", 0, 0.3622, 0.5]], "relaxed_in": "r²SCAN", "starting_structure": "a guess, made by putting other elements into another crystal's structure, and relaxing or resizing it with learned potentials"}, "ground_state": {"method": "r²SCAN", "program": "dft", "energy_above_hull_meV_per_atom": 93, "magnetic_order": "none"}, "notes_on_the_results": {"notes": ["The plasma frequency is 4.35 eV along c, 3.90 along a and 0.98 along b, with a root mean square of 3.42. On their own k-mesh, these sums have 0.29 states per eV and atom at the Fermi level.", "The resistivity times λ is 18.6 × 10⁻¹⁶ Ω m² along c, 21.2 along a and 221 along b, with a harmonic mean of 28.4."]}, "run_times": {"this_property": ["r²SCAN single point with band energies, 10 runs (14 atoms, 160 k-points): from 18 s (bands at 85 k-points) to 89 s (bands at 1,265 k-points) on 16 vCPUs (AMD EPYC), summing to 7.6 min.", "BoltzTraP2, band interpolation and Boltzmann transport, 5 runs (14 atoms): from 5 s (9 bands, 85 irreducible k-points) to 45 s (10 bands, 2,530 irreducible k-points) on 4 vCPUs (AMD EPYC), summing to 71 s.", "Together these used 2.1 vCPU-hours."]}}